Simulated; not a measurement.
{"reaction": "TaBr5 + BH3 → TaHBr4 + BH2Br", "what": "Exchange of ligands in the gas: Br on Ta changes places with H on the B of BH3.", "about": "One reaction of two uncharged molecules in the gas. The first is a precursor for atomic layer or chemical vapour deposition, a fragment of one or the product of its earlier exchanges, and the other a co-reactant, etchant, by-product or radical that it may meet. Such reactions run where doses overlap, and are only analogues of those on a surface. The reaction was listed by rule, so the same pair may react faster in another way, and its molecules may never have been made. Each is taken as a monomer, though some, such as BH3 and many of Al's, dimerise. Formulas show which atoms are joined, and no multiple bonds.", "method": {"program": "PySCF 2.15.1, in Gaussian basis sets with density fitting. Elements beyond Kr have scalar-relativistic core potentials, and lighter ones no relativity.", "search": "The learned potential OrbMol-v2 searched each molecule's shapes, conformers and spins. It sought the path from random guesses with the bonds half made, and by drawing the free molecules together, and followed each saddle down on both sides. Isomers of one complex are taken to interconvert freely.", "structures": "The lowest few forms of each molecule and the lowest path's saddles were relaxed in ωB97X-D3(BJ), in def2-TZVP with def2-SVP on C and H. So were that path's intermediates, and the reactants' complex and the deepest one where the potential binds them by over 34 kJ/mol, in one whole spin. That functional also gave the harmonic vibrations (by finite differences), the dipoles, the Mayer bond orders and the Hirshfeld charges, whose free atoms are spherical, spin-restricted Hartree–Fock ones.", "energies": "Single points on those structures in def2-TZVPD, with no counterpoise correction. ωB97M-V is the main method, and each molecule has the spin that is lowest in it. Open shells are unrestricted, and so is a singlet saddle, pair's complex or molecule with a partly filled d shell, where ωB97X-D3(BJ) finds that lower. Those states were tested for stability only in that functional, from which the others start. The d⁰ molecules of Cr, Ru and Os were tested too, unless a doubt says otherwise, but are taken as open shells only where all four functionals prefer that by 8 kJ/mol or more, since exact exchange favours it. Other singlet molecules are restricted and untested. r²SCAN has no exact exchange, and usually puts barriers too low. Spin–orbit coupling is left out, but for the levels of free O, OH and halogen atoms, which are from separate first-order PBE0 runs in our DFT code.", "CCSD(T)": "On restricted Hartree–Fock orbitals with a frozen core, in def2-TZVPP, plus MP2's change on going to def2-QZVPP. It isn't extrapolated to a complete basis. Transition metals' outer s and p shells, and the d shells of Ga to Br and In to I, are correlated in these valence bases with no counterpoise correction, which overbinds their saddles and complexes (by up to 26 kJ/mol, or 39%, in a few tests in MP2).", "thermal_terms": "Ideal gases at 1 bar, of rigid rotors with unscaled harmonic vibrations, each in one conformer. The entropy of modes under about 100 cm⁻¹ is damped by Grimme's formula. All the methods share these terms.", "rates": "Transition-state theory from the free reactants over each saddle, with Eckart's tunnelling. That is in series with their meeting, as hard spheres 5 Å across, and with the products' parting, by detailed balance with such a meeting (or for a single product, with its falling apart at kT/h). They're forward rates, in the limit of high pressure, with any complex in a steady state. An error of 10 kJ/mol changes one eightfold at 300 °C. The shared entropies' error can be tenfold too, and isn't in the spread."}, "known_errors": ["Against measurements on small molecules, ωB97M-V missed three of our five marks. Its reaction enthalpies are off by 7 kJ/mol on average (8%) in 27 cases with no transition metal, which passed, and by 20 (24%) in 14 with one, which missed. Its 16 rates of abstraction are off threefold on average, which passed. Its 12 other rates are off twentyfold, and their changes between like cases by 106%, which missed. The worst are its only two of transition metals: Ti(NMe2)4 with NH3 is ten million times too slow, for no known reason, and Fe(CO)4 with H2, which changes spin, 20,000 times too fast. Its 20 activation energies are off by 7 kJ/mol (42%), which missed. In that order CCSD(T), which lacks that Ti case, is off by 6%, 16%, elevenfold, eightfold and 21%. Four more cases have no calculated rate. Nearly all the rates are of silanes and germanes, and none is of Mo, W, Ru, Rh or Ir, nor of an exchange between centres, a silylation, an addition to an oxo or a transfer of O.", "In 47 random cases with a rate, most of them small, a separate search from other random starts gave one over ten times higher in 1 (2%), by 300,000 times, and over ten times lower in 2.", "DFT refines only the potential's lowest saddle for a stage, unless that fails. "], "molecules": {"TaBr5": {"spin": "singlet", "reacting_bonds": ["Ta–Br 2.46 Å, order 1.15"], "charges_e": ["Ta +0.48"], "dipole_D": 0.01, "symmetry_number": 6}, "BH3": {"spin": "singlet", "reacting_bonds": ["B–H 1.20 Å, order 0.98"], "charges_e": ["B +0.18"], "dipole_D": 0.0, "symmetry_number": 6}, "TaHBr4": {"spin": "singlet", "reacting_bonds": ["Ta–H 1.72 Å, order 0.95"], "charges_e": ["Ta +0.47"], "dipole_D": 0.52, "symmetry_number": 2}, "BH2Br": {"spin": "singlet", "reacting_bonds": ["B–Br 1.89 Å, order 1.34"], "charges_e": ["B +0.15"], "dipole_D": 0.66, "symmetry_number": 2}}, "reaction_enthalpy_at_298_K_kJ_mol": {"ωB97M-V": 19.3, "PW6B95-D3(BJ)": 27.8, "PBE0-D3(BJ)": 22.0, "r²SCAN-D4": 25.5, "CCSD(T)": 25.2, "range": "8.5 kJ/mol, 35% of their mean size", "signs": "agree"}, "of_which_zero_point_kJ_mol": 3.7, "reaction_entropy_at_298_K_J_mol_K": 29.3, "ωB97M-V_reaction_free_energy_at_1_bar_kJ_mol": {"100 °C": 8.2, "200 °C": 5.2, "300 °C": 2.2, "400 °C": -0.8}, "paths": [{"whole_spin": "singlet", "tries": 64, "path": "The lowest found. A lower one may exist.", "stages": [{"no_barrier": "On the potential the free reactants can fall together into an intermediate with both the old and the new bonds with no barrier. ωB97X-D3(BJ) single points at 22 places on that approach, from +2 to -93 kJ/mol over those molecules in their lowest spins, show none over 4 kJ/mol, though one between two of them wouldn't show, and that functional and basis tend to bind more than ωB97M-V does."}, {"no_barrier": "On the potential the free products can fall together into an intermediate with both the old and the new bonds with no barrier. ωB97X-D3(BJ) single points at 25 places on that approach, from +2 to -139 kJ/mol over those molecules in their lowest spins, show none over 4 kJ/mol, though one between two of them wouldn't show, and that functional and basis tend to bind more than ωB97M-V does."}], "lowest_complexes_found": [{"what": "an intermediate with both the old and the new bonds", "enthalpy_over_the_free_reactants_at_298_K_kJ_mol": {"ωB97M-V": -75.5, "PW6B95-D3(BJ)": -84.8, "PBE0-D3(BJ)": -88.4, "r²SCAN-D4": -80.1, "range": "12.9 kJ/mol, 16% of their mean size", "signs": "agree"}, "entropy_at_298_K_J_mol_K": -145.1, "parting": ["Ta–Br 2.60 Å, order 0.66", "B–H 1.28 Å, order 0.55"], "forming": ["Ta–H 1.96 Å, order 0.35", "B–Br 2.10 Å, order 0.75"], "other_bonds_between_the_two": ["Ta–B 2.74 Å, order 0.20"], "charge_on_the_first_reactants_atoms_e": 0.2}]}], "rates": {"no_saddle": "The methods enter only by the reaction's free energy, so their agreement says nothing of the rate's error.", "°C": [100, 200, 300, 400], "log10_rate_constant_cm3_per_molecule_and_s": {"ωB97M-V": [-10.8, -10.2, -9.8, -9.6], "PW6B95-D3(BJ)": [-11.9, -11.1, -10.5, -10.1], "PBE0-D3(BJ)": [-11.1, -10.4, -10.0, -9.7], "r²SCAN-D4": [-11.6, -10.8, -10.3, -10.0], "CCSD(T)": [-11.6, -10.8, -10.3, -9.9], "range": [1.1, 0.9, 0.7, 0.5]}, "ωB97M-V_log10_chance_per_collision": [-1.5, -1.0, -0.7, -0.5], "ωB97M-V_limited_at_300_°C_by": "the products' parting, so this is only a ceiling, and the need to line up can make the real rate far lower"}, "run_times": ["search over shapes, conformers and spins, with the learned potential OrbMol-v2, 4 runs (4 to 6 atoms): 12 to 25 s each on 4 vCPUs (AMD EPYC).", "ωB97X-D3(BJ) relaxations and vibrations, and single points in four functionals, in PySCF, 2 runs (6 atoms): 645 to 1,615 s each on 8 vCPUs (AMD EPYC).", "ωB97X-D3(BJ) relaxations and vibrations, and single points in four functionals, in PySCF, 2 runs (4 atoms): 14 to 43 s each on 4 vCPUs (AMD EPYC).", "search for a reaction's path, with the learned potential OrbMol-v2 (10 atoms): 177 s on 16 vCPUs (AMD EPYC).", "ωB97X-D3(BJ) single points along a path, in PySCF, 2 runs (10 atoms): 433 to 711 s each on 16 vCPUs (AMD EPYC).", "ωB97X-D3(BJ) relaxation of a complex, its vibrations, and single points in four functionals, in PySCF (10 atoms): 1,503 s on 16 vCPUs (AMD EPYC).", "CCSD(T) in a triple-zeta basis, and MP2 in that and a quadruple-zeta one, in PySCF (6 atoms): 2,667 s on 32 vCPUs (AMD EPYC).", "CCSD(T) in a triple-zeta basis, and MP2 in that and a quadruple-zeta one, in PySCF, 2 runs (4 atoms): 5 to 48 s each on 4 vCPUs (AMD EPYC).", "CCSD(T) in a triple-zeta basis, and MP2 in that and a quadruple-zeta one, in PySCF (6 atoms): 1,261 s on 16 vCPUs (AMD EPYC)."]}